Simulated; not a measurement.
{"formula": "Fr3(NH3)4F3", "space_group": "I-43d", "property": "Bader charges", "method": {"name": "r²SCAN, with Bader's analysis of the density", "program": "our DFT code", "known_error": "In our tests on over 100 crystals, our DFT code's and VASP's mean charges of an element differed by 0.01 e in the median, and by about 0.3 e at most, in perchlorates, where our DFT code's match a calculation with all the electrons."}, "notes": ["A Bader charge is not an oxidation state: in a salt it's usually smaller, and in an alloy it also counts how the atoms share the space.", "Our own script averages the atoms' charges, and gives any maximum of the density on a bond between two like atoms of a non-metal or metalloid to those atoms.", "The values leave out spin–orbit coupling.", "The remaining notes are on the crystal's structure and ground state.", "Nearly all the compounds of Fr from which the hull is built are copies of like elements' compounds, so a missing competing phase is likelier than usual.", "The gap in r²SCAN is typically 20 to 30% too narrow, by our tests."], "structure": {"cell": {"a": 10.436}, "sites": [["Fr", "12a", 0.375, 0, 0.25], ["N", "16c", 0.0945, 0.0945, 0.0945], ["H", "48e", 0.0188, 0.0574, 0.1444], ["F", "12b", 0.875, 0, 0.25]], "relaxed_in": "r²SCAN", "starting_structure": "a guess, made by putting other elements into another crystal's structure, with its cell estimated from like compounds, by learned potentials and a fit to DFT's volumes"}, "values": {"mean_charges_e": {"Fr": 0.91, "N": -1.27, "H": 0.41, "F": -0.87}, "mean_basin_volumes_Å3": {"Fr": 39.8, "N": 19.9, "H": 3.0, "F": 16.3}}, "ground_state": {"method": "r²SCAN", "program": "our DFT code", "energy_above_hull_meV_per_atom": 0, "magnetic_order": "none"}, "run_times": {"this_property": ["Our DFT code, r²SCAN single point with Bader charges (44 atoms, 4×4×4 k-mesh): 72 s on 4 vCPUs (Intel Xeon)."]}}